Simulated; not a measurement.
{"material": "R-3 ZnTiO₃(10-14) on R-3m LaSb₅O₁₂(10-14)", "family": "junctions of semiconductors and insulators", "design": {"substrate": "LaSb5O12", "film": "ZnTiO3", "fit": 1}, "method": "One abrupt interface between two stoichiometric slabs in vacuum, at 0 K, with the film strained to the substrate. Indices are on the axes of each space group's standard setting. Each crystal was relaxed beforehand in r²SCAN+rVV10 in VASP. The learned potential PET-MAD ranked its faces and endings, and with D3 chose the arrangement, and but for magnetic metals and some other magnets set the film's thinning and inner displacements and each slab's far face, which DFT holds as they are. r²SCAN+rVV10 in our DFT code (PAW, 480 eV, dipole correction) relaxed up to 6 Å on each side of the interface, and the same atoms of each slab alone, for up to three pairs of endings. The values are those of the pair with the highest work of separation less the cost of its two cuts, which is the potential's less what the bare slabs gain in DFT. Band edges are those of the unstrained bulk crystals in HSE06, plus any spin–orbit shift from r²SCAN in VASP, lined up by the atoms' potentials in each slab's middle, and followed to the interface along any field there.", "check_against_measurements": {"summary": "The valence offsets were compared with published measurements on 103 pairs, whatever face was measured, and the conduction offsets on 40, many of them derived from measured gaps. They were 0.91 and 0.93 eV off (root mean square). Half of the valence offsets were within 0.38 eV, but 19 missed by over 1 eV, and the worst by 3.9 eV. Sorted afterwards, those with a face that is said to be made neutral by a partly filled plane, or with a warning of a field, did no better than predicting no change, and those with a gap of over 6 eV were about 1.2 eV off. The work and the dipole are unchecked. About a fifth of the library was added after this comparison: most of its magnets, ordered alloys and semimetals, every crystal of over 24 atoms, and those with Pr, Nd or a noble gas.", "properties": {"valence offset": {"bar": "missed, with a mean error in a change of 0.92 eV, against a bar of 0.35 and 1.76 for predicting no change", "least_change_taken_as_resolved": "0.95 eV"}, "conduction offset": {"bar": "missed, with a mean error in a change of 0.70 eV, against a bar of 0.35 and 1.42 for predicting no change", "least_change_taken_as_resolved": "0.95 eV"}}}, "known_limit": "Our DFT code often warns that a k-mesh, which is shifted off Γ, lacks the crystal's symmetry. For 107 bulk crystals with that warning, the HSE06 gaps were within 0.1 eV of VASP's. Its effect on the slabs is untested.", "warnings": ["Nothing tests how far the two crystals would react in time, or whether this interface could be grown. Other faces, endings or oxygen contents can give very different values."], "caution": "Some of these results are doubtful; see the notes after them.", "substrate": {"formula": "LaSb5O12", "space_group": "R-3m", "lattice_lengths_A": [7.285, 7.285, 16.403], "face": "(10-14)", "cells_in_the_ending": 1, "outer_planes_before_relaxing": "O, Sb at 0.7 Å, SbO₃ at 1.2 Å, LaSbO₄ at 2.5 Å (the cut goes through a plane of O₃, and leaves it partly filled, with O)", "on_the_relaxed_bare_face": "each element's outermost atom lies at a depth of 0.0 Å for O, 1.1 Å for Sb and 2.7 Å for La", "hse06_gap_eV": 4.7, "r2scan_rvv10_gap_without_spin_orbit_coupling_eV": 3.91, "spin_orbit_coupling_included": true, "bare_ionisation_energy_eV": 8.57, "bare_electron_affinity_eV": 3.87}, "film": {"formula": "ZnTiO3", "space_group": "R-3", "lattice_lengths_A": [5.069, 5.069, 13.822], "face": "(10-14)", "cells_in_the_ending": 1, "outer_planes_before_relaxing": "O, O₂ at 0.7 Å, ZnTi at 1.1 Å, ZnTi at 1.5 Å (the cut goes through a plane of O₂, and leaves it partly filled, with O)", "on_the_relaxed_bare_face": "each element's outermost atom lies at a depth of 0.0 Å for O, 1.0 Å for Ti and 1.2 Å for Zn", "note": "The lattice lengths are the unstrained crystal's, and the bare levels the strained film's.", "hse06_gap_eV": 4.76, "r2scan_rvv10_gap_without_spin_orbit_coupling_eV": 3.45, "spin_orbit_coupling_included": true, "bare_ionisation_energy_eV": 8.39, "bare_electron_affinity_eV": 3.63}, "fit": "2 cells of ZnTiO₃(10-14) on 1 of LaSb₅O₁₂(10-14), with [20-2-1] along [1-210], in 73.1 Å² and 248 atoms; the film is strained by −1.1% and −2.2% in the plane and +2.0% along its normal", "values": {"valence_offset_eV": -0.11, "conduction_offset_eV": -0.05, "work_of_separation_J_per_m2": 0.97, "shortest_distance_across_A": 1.99, "interface_dipole_eV": -0.29, "alignment": "between types I and II, as the two conduction edges are nearly level"}, "standard_errors": {}, "definitions": {"valence_offset_eV": "The film's valence edge less the substrate's.", "conduction_offset_eV": "The film's conduction edge less the substrate's.", "work_of_separation_J_per_m2": "The energy to part the interface into two relaxed slabs, with the film still strained.", "shortest_distance_across_A": "The shortest distance between an atom of the substrate and one of the film.", "interface_dipole_eV": "How far joining raises the film's levels against the substrate's, from where a common vacuum level puts them."}, "search": ["the learned potential PET-MAD, with D3's dispersion, relaxed 32 placings, and has a work of separation of 0.92 J/m² for this one", "LaSb₅O₁₂ ends, before relaxing and in one cell of its face, in O, Sb at 0.7 Å, SbO₃ at 1.2 Å, LaSbO₄ at 2.5 Å (the cut goes through a plane of O₃, and leaves it partly filled, with O)", "ZnTiO₃ ends, before relaxing and in one cell of its face, in O, O₂ at 0.7 Å, ZnTi at 1.1 Å, ZnTi at 1.5 Å (the cut goes through a plane of O₂, and leaves it partly filled, with O)"], "other_endings": [], "bonding": "shortest distance across 1.99 Å (Zn–O, the film's atom first); contacts within 1.17 times their covalent radii and 0.7 Å of both atoms' shortest: Zn–O 4.1 per nm² at 1.99–2.12 Å, O–Sb 2.7 per nm² at 2.01–2.11 Å, Ti–O 1.4 per nm² at 2.11 Å, Zn–Sb 1.4 per nm² at 2.55 Å, O–La 2.7 per nm² at 2.65–2.72 Å", "structure": {"cell_A": [[7.285, 0.0, 0.0], [0.0, 10.033, 0.0], [0.0, 0.0, 56.0]], "symbols": "O Sb Sb O O O O O La Sb O O O O O O Sb Sb Sb Sb O O O O O O La Sb O O O O O O Sb Sb Sb Sb O O O O O O La Sb O O O O O O Sb Sb Sb Sb O O O O O O La Sb O O O O O O Sb Sb Sb Sb O O O O O O La Sb O O O O O O Sb Sb Sb Sb O O O O O O La Sb O O O O O Sb Sb O O O O Ti Zn Zn Ti O O O O O O Ti Zn Zn Ti O O O O O O Ti Zn Zn Ti O O O O O O Ti Zn Zn Ti O O O O O O Ti Zn Zn Ti O O O O O O Ti Zn Zn Ti O O O O O O Ti Zn Zn Ti O O O O O O Ti Zn Zn Ti O O O O O O Ti Zn Zn Ti O O O O O O Ti Zn Zn Ti O O O O O O Ti Zn Zn Ti O O O O O O Ti Zn Zn Ti O O O O O O Ti Zn Zn Ti O O O O O O Ti Zn Zn Ti O O O", "substrate_atoms": 108, "positions_from_the_learned_potential_A": [[6.77, 6.85, 7.6], [1.39, 6.34, 7.89], [0.01, 2.06, 8.57], [0.04, 0.13, 8.5], [1.69, 7.93, 8.94], [6.15, 7.58, 8.69], [1.46, 2.24, 9.88], [5.78, 2.18, 9.83], [3.76, 3.84, 10.08], [0.1, 8.7, 9.8], [5.61, 5.07, 9.87], [1.35, 5.14, 9.47], [3.63, 1.2, 10.84], [5.93, 9.45, 10.97], [1.36, 9.51, 11.11], [0.04, 7.25, 11.19], [7.19, 5.26, 10.98], [5.44, 1.25, 11.57], [1.82, 1.32, 11.61], [3.64, 7.37, 11.98], [3.58, 5.37, 11.98], [4.99, 3.12, 12.16], [2.27, 3.16, 12.16], [7.26, 1.45, 12.32], [5.09, 7.43, 13.31], [2.22, 7.48, 13.34], [0.01, 8.92, 13.29], [3.64, 3.92, 13.36], [2.19, 0.46, 13.37], [5.05, 0.38, 13.31], [0.0, 6.42, 14.31], [2.27, 4.72, 14.51], [5.01, 4.72, 14.51], [3.64, 2.5, 14.71], [3.64, 0.52, 14.72], [1.82, 6.57, 15.06], [5.46, 6.57, 15.06], [0.0, 2.58, 15.4], [0.0, 0.6, 15.4], [1.37, 8.41, 15.6], [5.91, 8.41, 15.6], [3.64, 6.71, 15.81], [1.44, 2.69, 16.76], [5.85, 2.69, 16.76], [3.64, 4.2, 16.78], [-0.0, 9.21, 16.78], [5.85, 5.7, 16.79], [1.44, 5.7, 16.79], [3.64, 1.68, 17.75], [5.91, 10.01, 17.95], [1.37, 10.01, 17.95], [-0.0, 7.79, 18.15], [-0.0, 5.81, 18.15], [5.46, 1.82, 18.5], [1.82, 1.82, 18.5], [3.64, 7.87, 18.84], [3.64, 5.89, 18.84], [5.01, 3.67, 19.04], [2.27, 3.67, 19.04], [0.0, 1.97, 19.24], [5.08, 7.98, 20.2], [2.2, 7.98, 20.2], [-0.0, 9.49, 20.21], [3.64, 4.47, 20.21], [2.2, 0.96, 20.23], [5.08, 0.96, 20.23], [-0.0, 6.97, 21.18], [2.27, 5.27, 21.39], [5.01, 5.27, 21.39], [3.64, 3.05, 21.59], [3.64, 1.07, 21.59], [1.82, 7.11, 21.93], [5.46, 7.11, 21.93], [-0.0, 3.13, 22.27], [0.0, 1.15, 22.28], [1.37, 8.96, 22.48], [5.91, 8.96, 22.48], [3.64, 7.26, 22.68], [1.44, 3.31, 23.66], [5.86, 3.19, 23.67], [3.69, 4.72, 23.7], [7.28, 9.77, 23.65], [5.87, 6.24, 23.66], [1.48, 6.24, 23.68], [3.64, 2.25, 24.67], [5.89, 0.47, 24.85], [1.37, 0.57, 24.76], [0.08, 8.32, 24.99], [0.02, 6.34, 25.01], [5.47, 2.3, 25.44], [1.79, 2.43, 25.39], [3.62, 8.38, 25.42], [3.74, 6.37, 25.67], [5.06, 4.16, 25.96], [2.31, 4.24, 26.06], [7.27, 2.47, 26.15], [5.21, 8.44, 26.74], [2.3, 8.64, 26.81], [0.39, 9.75, 27.06], [3.79, 5.04, 27.17], [2.17, 1.46, 27.02], [5.06, 1.46, 27.22], [2.97, 6.5, 28.3], [5.46, 5.9, 28.14], [3.62, 3.7, 28.6], [3.56, 1.57, 28.44], [4.63, 7.71, 28.42], [4.05, 9.42, 29.08], [5.22, 2.24, 48.4], [0.6, 3.14, 47.74], [4.17, 9.57, 47.71], [6.11, 8.61, 47.45], [2.49, 8.72, 47.25], [0.84, 1.39, 46.84], [4.65, 1.17, 47.07], [6.49, 0.36, 46.87], [2.87, 1.85, 46.66], [5.59, 2.75, 45.9], [1.8, 9.73, 45.66], [4.45, 0.54, 45.0], [0.85, 2.08, 44.88], [2.76, 1.23, 44.66], [6.36, 1.26, 44.54], [4.88, 8.76, 44.3], [1.26, 8.78, 44.16], [3.12, 2.91, 43.94], [6.84, 9.48, 43.85], [2.18, 0.29, 43.14], [5.72, 2.23, 42.91], [1.04, 3.08, 42.22], [4.78, 9.65, 42.16], [6.63, 8.8, 41.88], [3.03, 8.8, 41.8], [1.49, 1.27, 41.49], [5.17, 1.27, 41.41], [7.02, 0.42, 41.13], [3.47, 1.98, 41.07], [6.08, 2.82, 40.38], [2.35, 9.76, 40.14], [4.95, 0.57, 39.45], [1.41, 2.12, 39.39], [3.26, 1.27, 39.11], [6.94, 1.28, 39.03], [5.4, 8.79, 38.72], [1.8, 8.8, 38.64], [3.64, 2.93, 38.36], [0.1, 9.5, 38.3], [2.71, 0.32, 37.61], [6.26, 2.23, 37.37], [1.58, 3.08, 36.68], [5.32, 9.65, 36.62], [7.17, 8.8, 36.34], [3.56, 8.8, 36.26], [2.03, 1.27, 35.95], [5.71, 1.27, 35.87], [0.27, 0.42, 35.59], [4.01, 1.98, 35.53], [6.62, 2.82, 34.85], [2.86, 9.76, 34.62], [5.48, 0.6, 33.93], [1.96, 2.16, 33.86], [3.79, 1.32, 33.6], [0.22, 1.25, 33.59], [5.95, 8.83, 33.25], [2.28, 8.79, 33.14], [4.22, 2.95, 32.87], [0.61, 9.47, 32.79], [3.15, 0.35, 32.09], [6.96, 2.24, 31.95], [2.23, 3.11, 31.13], [5.95, 9.66, 31.26], [0.27, 8.68, 30.76], [4.11, 8.96, 31.0], [2.21, 1.21, 30.61], [6.43, 1.33, 30.48], [0.71, 0.24, 29.8], [4.79, 1.93, 30.17], [0.03, 2.69, 29.45], [5.22, 7.26, 48.4], [0.6, 8.16, 47.74], [4.17, 4.55, 47.71], [6.11, 3.59, 47.45], [2.49, 3.7, 47.25], [0.84, 6.4, 46.84], [4.65, 6.19, 47.07], [6.49, 5.38, 46.87], [2.87, 6.87, 46.66], [5.59, 7.77, 45.9], [1.8, 4.72, 45.66], [4.45, 5.56, 45.0], [0.85, 7.1, 44.88], [2.76, 6.25, 44.66], [6.36, 6.28, 44.54], [4.88, 3.75, 44.3], [1.26, 3.76, 44.16], [3.12, 7.92, 43.94], [6.84, 4.47, 43.85], [2.18, 5.31, 43.14], [5.72, 7.25, 42.91], [1.04, 8.09, 42.22], [4.78, 4.63, 42.16], [6.63, 3.78, 41.88], [3.03, 3.79, 41.8], [1.49, 6.28, 41.49], [5.17, 6.29, 41.41], [7.02, 5.44, 41.13], [3.47, 6.99, 41.07], [6.08, 7.84, 40.38], [2.35, 4.74, 40.14], [4.95, 5.58, 39.45], [1.41, 7.14, 39.39], [3.26, 6.29, 39.11], [6.94, 6.3, 39.03], [5.4, 3.77, 38.72], [1.8, 3.78, 38.64], [3.64, 7.95, 38.36], [0.1, 4.48, 38.3], [2.71, 5.33, 37.61], [6.26, 7.25, 37.37], [1.58, 8.09, 36.68], [5.32, 4.63, 36.62], [7.17, 3.78, 36.34], [3.56, 3.79, 36.26], [2.03, 6.28, 35.95], [5.71, 6.29, 35.87], [0.27, 5.44, 35.59], [4.01, 6.99, 35.53], [6.62, 7.84, 34.84], [2.91, 4.76, 34.59], [5.51, 5.6, 33.88], [1.93, 7.12, 33.84], [3.8, 6.29, 33.55], [0.18, 6.29, 33.45], [5.99, 3.77, 33.19], [2.35, 3.82, 33.09], [4.18, 8.0, 32.9], [0.64, 4.49, 32.75], [3.23, 5.36, 32.03], [6.83, 7.11, 31.72], [2.04, 8.13, 31.11], [5.86, 4.56, 30.95], [0.49, 3.78, 30.75], [4.11, 3.76, 30.63], [2.54, 6.36, 30.34], [6.31, 6.16, 30.19], [0.81, 5.45, 29.97], [4.53, 7.06, 30.3], [6.75, 7.95, 29.19]], "relaxed_positions_A": [[6.77, 6.85, 7.6], [1.39, 6.34, 7.89], [0.01, 2.06, 8.57], [0.04, 0.13, 8.5], [1.69, 7.93, 8.94], [6.15, 7.58, 8.69], [1.46, 2.24, 9.88], [5.78, 2.18, 9.83], [3.76, 3.84, 10.08], [0.1, 8.7, 9.8], [5.61, 5.07, 9.87], [1.35, 5.14, 9.47], [3.63, 1.2, 10.84], [5.93, 9.45, 10.97], [1.36, 9.51, 11.11], [0.04, 7.25, 11.19], [7.19, 5.26, 10.98], [5.44, 1.25, 11.57], [1.82, 1.32, 11.61], [3.64, 7.37, 11.98], [3.58, 5.37, 11.98], [4.99, 3.12, 12.16], [2.27, 3.16, 12.16], [7.26, 1.45, 12.32], [5.09, 7.43, 13.31], [2.22, 7.48, 13.34], [0.01, 8.92, 13.29], [3.64, 3.92, 13.36], [2.19, 0.46, 13.37], [5.05, 0.38, 13.31], [0.0, 6.42, 14.31], [2.27, 4.72, 14.51], [5.01, 4.72, 14.51], [3.64, 2.5, 14.71], [3.64, 0.52, 14.72], [1.82, 6.57, 15.06], [5.46, 6.57, 15.06], [0.0, 2.58, 15.4], [0.0, 0.6, 15.4], [1.37, 8.41, 15.6], [5.91, 8.41, 15.6], [3.64, 6.71, 15.81], [1.44, 2.69, 16.76], [5.85, 2.69, 16.76], [3.64, 4.2, 16.78], [0.0, 9.21, 16.78], [5.85, 5.7, 16.79], [1.44, 5.7, 16.79], [3.64, 1.68, 17.75], [5.91, 10.01, 17.95], [1.37, 10.01, 17.95], [0.0, 7.79, 18.15], [0.0, 5.81, 18.15], [5.46, 1.82, 18.5], [1.82, 1.82, 18.5], [3.64, 7.87, 18.84], [3.64, 5.89, 18.84], [5.01, 3.67, 19.04], [2.27, 3.67, 19.04], [0.0, 1.97, 19.24], [5.08, 7.98, 20.2], [2.2, 7.98, 20.2], [0.0, 9.49, 20.21], [3.64, 4.47, 20.21], [2.2, 0.96, 20.23], [5.08, 0.96, 20.23], [0.0, 6.97, 21.18], [2.27, 5.27, 21.39], [5.01, 5.27, 21.39], [3.64, 3.05, 21.59], [3.64, 1.07, 21.59], [1.82, 7.11, 21.93], [5.46, 7.11, 21.93], [0.0, 3.13, 22.27], [0.0, 1.15, 22.28], [1.37, 8.96, 22.48], [5.91, 8.96, 22.48], [3.64, 7.26, 22.68], [1.44, 3.28, 23.64], [5.86, 3.2, 23.65], [3.67, 4.72, 23.68], [7.29, 9.78, 23.65], [5.87, 6.28, 23.68], [1.45, 6.24, 23.66], [3.65, 2.25, 24.66], [5.91, 0.5, 24.86], [1.38, 0.56, 24.77], [0.13, 8.33, 25.03], [0.02, 6.34, 25.02], [5.47, 2.35, 25.44], [1.8, 2.42, 25.38], [3.7, 8.46, 25.26], [3.69, 6.47, 25.6], [5.05, 4.23, 25.91], [2.31, 4.26, 25.98], [7.27, 2.49, 26.13], [5.17, 8.55, 26.67], [2.56, 8.66, 26.89], [0.23, 9.8, 27.09], [3.75, 5.1, 27.1], [2.16, 1.43, 27.0], [5.03, 1.54, 27.2], [2.72, 6.43, 28.23], [5.26, 6.18, 28.01], [3.62, 3.79, 28.5], [3.52, 1.67, 28.44], [4.05, 7.92, 28.15], [4.0, 9.67, 28.97], [5.15, 2.47, 48.3], [0.53, 3.36, 47.64], [4.1, 9.79, 47.62], [6.04, 8.83, 47.35], [2.42, 8.94, 47.15], [0.77, 1.61, 46.74], [4.58, 1.4, 46.98], [6.42, 0.59, 46.78], [2.8, 2.07, 46.57], [5.52, 2.98, 45.81], [1.73, 9.96, 45.56], [4.38, 0.77, 44.9], [0.79, 2.31, 44.78], [2.69, 1.45, 44.57], [6.29, 1.48, 44.44], [4.81, 8.99, 44.2], [1.19, 9.0, 44.07], [3.05, 3.13, 43.84], [6.77, 9.71, 43.76], [2.11, 0.52, 43.05], [5.65, 2.45, 42.82], [0.97, 3.3, 42.13], [4.72, 9.87, 42.07], [6.56, 9.02, 41.79], [2.96, 9.03, 41.71], [1.42, 1.49, 41.4], [5.1, 1.5, 41.31], [6.95, 0.65, 41.04], [3.4, 2.2, 40.98], [6.01, 3.05, 40.29], [2.28, 9.98, 40.05], [4.89, 0.79, 39.36], [1.34, 2.35, 39.3], [3.19, 1.5, 39.02], [6.87, 1.5, 38.94], [5.33, 9.01, 38.63], [1.73, 9.02, 38.54], [3.58, 3.16, 38.27], [0.03, 9.72, 38.21], [2.64, 0.54, 37.52], [6.19, 2.45, 37.28], [1.51, 3.3, 36.59], [5.25, 9.87, 36.53], [7.1, 9.02, 36.25], [3.49, 9.03, 36.16], [1.96, 1.49, 35.86], [5.64, 1.5, 35.77], [0.2, 0.65, 35.5], [3.94, 2.2, 35.44], [6.55, 3.04, 34.77], [2.8, 9.99, 34.53], [5.41, 0.82, 33.84], [1.89, 2.38, 33.76], [3.72, 1.54, 33.5], [0.16, 1.46, 33.5], [5.88, 9.06, 33.13], [2.22, 9.01, 33.04], [4.15, 3.18, 32.76], [0.55, 9.7, 32.72], [3.09, 0.57, 31.99], [6.87, 2.48, 31.88], [2.13, 3.39, 31.06], [5.9, 9.86, 31.14], [0.23, 8.85, 30.65], [4.07, 9.16, 30.89], [2.1, 1.48, 30.54], [6.4, 1.53, 30.41], [0.63, 0.44, 29.69], [4.77, 2.13, 30.08], [-0.02, 2.9, 29.37], [5.15, 7.48, 48.3], [0.53, 8.38, 47.64], [4.1, 4.77, 47.62], [6.04, 3.81, 47.35], [2.42, 3.93, 47.15], [0.77, 6.63, 46.74], [4.58, 6.41, 46.98], [6.42, 5.6, 46.78], [2.8, 7.09, 46.57], [5.52, 7.99, 45.81], [1.73, 4.94, 45.56], [4.38, 5.78, 44.9], [0.79, 7.32, 44.78], [2.69, 6.47, 44.57], [6.29, 6.5, 44.44], [4.81, 3.97, 44.2], [1.19, 3.99, 44.07], [3.05, 8.15, 43.84], [6.77, 4.69, 43.76], [2.11, 5.53, 43.05], [5.65, 7.47, 42.82], [0.97, 8.32, 42.13], [4.72, 4.85, 42.07], [6.56, 4.0, 41.79], [2.96, 4.01, 41.71], [1.42, 6.51, 41.4], [5.1, 6.51, 41.31], [6.95, 5.66, 41.04], [3.4, 7.22, 40.98], [6.01, 8.06, 40.29], [2.28, 4.96, 40.05], [4.89, 5.81, 39.36], [1.34, 7.36, 39.3], [3.19, 6.51, 39.02], [6.87, 6.52, 38.94], [5.33, 4.0, 38.63], [1.73, 4.0, 38.54], [3.58, 8.17, 38.27], [0.03, 4.71, 38.21], [2.64, 5.56, 37.52], [6.19, 7.47, 37.28], [1.51, 8.32, 36.59], [5.25, 4.85, 36.53], [7.1, 4.0, 36.25], [3.49, 4.01, 36.16], [1.96, 6.51, 35.86], [5.64, 6.51, 35.77], [0.2, 5.66, 35.5], [3.94, 7.22, 35.44], [6.55, 8.07, 34.75], [2.85, 4.98, 34.49], [5.44, 5.83, 33.79], [1.85, 7.34, 33.74], [3.74, 6.51, 33.46], [0.08, 6.55, 33.28], [5.91, 4.0, 33.12], [2.25, 4.04, 32.98], [4.11, 8.22, 32.8], [0.55, 4.73, 32.65], [3.17, 5.59, 31.95], [6.68, 7.34, 31.54], [2.0, 8.32, 31.04], [5.76, 4.84, 30.75], [0.35, 4.06, 30.63], [4.05, 3.93, 30.55], [2.42, 6.51, 30.32], [6.18, 6.45, 29.88], [0.69, 5.68, 29.84], [4.4, 7.36, 30.05], [6.98, 8.1, 29.05]], "largest_force_eV_per_A": 0.077}, "notes_on_the_results": {"warnings": ["LaSb₅O₁₂'s bare levels, and so the dipole, are those of its partly filled plane, and may be far from a real surface's. So may the line-up, where the crystals hardly bond.", "ZnTiO₃'s bare levels, and so the dipole, are those of its partly filled plane, and may be far from a real surface's. So may the line-up, where the crystals hardly bond.", "The joined cell has rearranged, moving an atom of O in LaSb₅O₁₂ by 2.0 Å, and another search could end elsewhere.", "Alone, the slab of LaSb₅O₁₂ has rearranged, moving an atom of Sb by 1.9 Å, much as in the joined cell. Its bare levels are that slab's, and the work is measured against it."]}, "run_times": ["structure search with the learned potential PET-MAD and D3 (248 atoms): 1,060 s on 16 vCPUs (AMD EPYC).", "r²SCAN+rVV10 potentials and edges of a bulk crystal in our DFT code, 2 runs (10 to 18 atoms): 7 to 10 s each on 16 vCPUs (AMD EPYC).", "HSE06 band edges of a bulk crystal in our DFT code, 2 runs (10 to 18 atoms): 10 to 17 s each on 16 vCPUs (AMD EPYC).", "r²SCAN+rVV10 relaxation of a slab in our DFT code, 4 runs (108 to 248 atoms): 138 to 3,654 s each on 16 vCPUs (AMD EPYC, Intel Xeon).", "r²SCAN+rVV10 single point of a slab in our DFT code, 3 runs (108 to 248 atoms): 93 to 321 s each on 16 vCPUs (Intel Xeon)."]}